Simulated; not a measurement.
{"material": "P31c Si₃N₄(10-10) on Cmc2₁ Ca₃Ti₂O₇(100)", "family": "junctions of semiconductors and insulators", "design": {"substrate": "Ca3Ti2O7", "film": "Si3N4 P31c", "fit": 1}, "method": "One abrupt interface between two stoichiometric slabs in vacuum, at 0 K, with the film strained to the substrate. Indices are on the axes of each space group's standard setting. Each crystal was relaxed beforehand in r²SCAN+rVV10 in VASP. The learned potential PET-MAD ranked its faces and endings, and with D3 chose the arrangement, and but for magnetic metals and some other magnets set the film's thinning and inner displacements and each slab's far face, which DFT holds as they are. r²SCAN+rVV10 in our DFT code (PAW, 480 eV, dipole correction) relaxed up to 6 Å on each side of the interface, and the same atoms of each slab alone, for up to three pairs of endings. The values are those of the pair with the highest work of separation less the cost of its two cuts, which is the potential's less what the bare slabs gain in DFT. Band edges are those of the unstrained bulk crystals in HSE06, plus any spin–orbit shift from r²SCAN in VASP, lined up by the atoms' potentials in each slab's middle, and followed to the interface along any field there.", "check_against_measurements": {"summary": "The valence offsets were compared with published measurements on 103 pairs, whatever face was measured, and the conduction offsets on 40, many of them derived from measured gaps. They were 0.91 and 0.93 eV off (root mean square). Half of the valence offsets were within 0.38 eV, but 19 missed by over 1 eV, and the worst by 3.9 eV. Sorted afterwards, those with a face that is said to be made neutral by a partly filled plane, or with a warning of a field, did no better than predicting no change, and those with a gap of over 6 eV were about 1.2 eV off. The work and the dipole are unchecked. About a fifth of the library was added after this comparison: most of its magnets, ordered alloys and semimetals, every crystal of over 24 atoms, and those with Pr, Nd or a noble gas.", "properties": {"valence offset": {"bar": "missed, with a mean error in a change of 0.92 eV, against a bar of 0.35 and 1.76 for predicting no change", "least_change_taken_as_resolved": "0.95 eV"}, "conduction offset": {"bar": "missed, with a mean error in a change of 0.70 eV, against a bar of 0.35 and 1.42 for predicting no change", "least_change_taken_as_resolved": "0.95 eV"}}}, "known_limit": "Our DFT code often warns that a k-mesh, which is shifted off Γ, lacks the crystal's symmetry. For 107 bulk crystals with that warning, the HSE06 gaps were within 0.1 eV of VASP's. Its effect on the slabs is untested.", "warnings": ["Only those faces of Si₃N₄ that have small cells were tried, so it may have one of lower energy.", "Nothing tests how far the two crystals would react in time, or whether this interface could be grown. Other faces, endings or oxygen contents can give very different values."], "caution": "Some of these results are doubtful; see the notes after them.", "substrate": {"formula": "Ca3Ti2O7", "space_group": "Cmc2_1", "lattice_lengths_A": [19.41, 5.4, 5.436], "face": "(100)", "cells_in_the_ending": 1, "outer_planes_before_relaxing": "Ca₂O₂, Ti₂O₂ at 1.8 Å, O₂ at 2.2 Å", "on_the_relaxed_bare_face": "each element's outermost atom lies at a depth of 0.0 Å for O, 0.2 Å for Ca and 1.9 Å for Ti", "hse06_gap_eV": 4.03, "r2scan_rvv10_gap_without_spin_orbit_coupling_eV": 2.87, "spin_orbit_coupling_included": false, "bare_ionisation_energy_eV": 5.39, "bare_electron_affinity_eV": 1.35}, "film": {"formula": "Si3N4", "space_group": "P31c", "lattice_lengths_A": [7.744, 7.744, 5.614], "face": "(10-10)", "cells_in_the_ending": 1, "outer_planes_before_relaxing": "Si, SiN at 0.7 Å, N₄ at 1.2 Å, Si at 1.7 Å (the cut goes through a plane of Si₂, and leaves it partly filled, with Si)", "on_the_relaxed_bare_face": "each element's outermost atom lies at a depth of 0.0 Å for Si and 0.2 Å for N", "note": "The lattice lengths are the unstrained crystal's, and the bare levels the strained film's.", "hse06_gap_eV": 6.14, "r2scan_rvv10_gap_without_spin_orbit_coupling_eV": 5.31, "spin_orbit_coupling_included": false, "bare_ionisation_energy_eV": 6.64, "bare_electron_affinity_eV": 0.49}, "fit": "2 cells of Si₃N₄(10-10) on 3 of Ca₃Ti₂O₇(100), with [0001] along [001], in 88.1 Å² and 312 atoms; the film is strained by +4.6% and −3.2% in the plane and −0.5% along its normal", "values": {"valence_offset_eV": 1.57, "conduction_offset_eV": 3.68, "work_of_separation_J_per_m2": 2.22, "shortest_distance_across_A": 1.61, "interface_dipole_eV": 2.82, "alignment": "staggered (type II), with the lower conduction edge in Ca₃Ti₂O₇ and the higher valence edge in Si₃N₄"}, "standard_errors": {}, "definitions": {"valence_offset_eV": "The film's valence edge less the substrate's.", "conduction_offset_eV": "The film's conduction edge less the substrate's.", "work_of_separation_J_per_m2": "The energy to part the interface into two relaxed slabs, with the film still strained.", "shortest_distance_across_A": "The shortest distance between an atom of the substrate and one of the film.", "interface_dipole_eV": "How far joining raises the film's levels against the substrate's, from where a common vacuum level puts them."}, "search": ["the learned potential PET-MAD, with D3's dispersion, relaxed 32 placings of 2 pairs of endings, and has a work of separation of 2.35 J/m² for this one", "Ca₃Ti₂O₇ ends, before relaxing and in one cell of its face, in Ca₂O₂, Ti₂O₂ at 1.8 Å, O₂ at 2.2 Å", "Si₃N₄ ends, before relaxing and in one cell of its face, in Si, SiN at 0.7 Å, N₄ at 1.2 Å, Si at 1.7 Å (the cut goes through a plane of Si₂, and leaves it partly filled, with Si)"], "other_endings": [], "bonding": "shortest distance across 1.61 Å (Si–O, the film's atom first); contacts within 1.17 times their covalent radii and 0.7 Å of both atoms' shortest: Si–O 3.4 per nm² at 1.61–1.66 Å, N–Ca 6.8 per nm² at 2.32–2.71 Å, Si–Ca 1.1 per nm² at 3.04 Å", "structure": {"cell_A": [[0.0, 5.436, 0.0], [-16.199, 0.0, 0.0], [0.0, 0.0, 51.2]], "symbols": "O O Ca Ca O O Ti Ti O O Ca Ca O O O O Ti Ti O O Ca Ca O O O O Ca Ca O O Ti Ti O O Ca Ca O O O O Ti Ti O O Ca Ca O O O O Ca Ca O O Ti Ti O O Ca Ca O O O O Ti Ti O O Ca Ca O O O O Ca Ca O O Ti Ti O O Ca Ca O O O O Ti Ti O O Ca Ca O O O O Ca Ca O O Ti Ti O O Ca Ca O O O O Ti Ti O O Ca Ca O O O O Ca Ca O O Ti Ti O O Ca Ca O O O O Ti Ti O O Ca Ca O O Si Si N N N N N Si Si Si Si N N N N N N Si Si Si Si N N N N N Si Si Si Si N N N N N Si Si Si Si N N N N N N Si Si Si Si N N N N N Si Si Si Si N N N N N Si Si Si Si N N N N N N Si Si Si Si N N N N N Si Si Si Si N N N N N Si Si Si Si N N N N N N Si Si Si Si N N N N N Si Si Si Si N N N N N Si Si Si Si N N N N N N Si Si Si Si N N N N N Si Si Si Si N N N N N Si Si Si Si N N N N N N Si Si Si Si N N N N N Si Si", "substrate_atoms": 144, "positions_from_the_learned_potential_A": [[-9.1, 2.78, 6.55], [-7.09, 0.07, 6.55], [-9.34, 0.46, 6.76], [-6.85, 3.18, 6.77], [-10.55, 4.52, 8.18], [-5.65, 1.8, 8.18], [-9.45, 2.98, 8.41], [-6.75, 0.26, 8.41], [-8.34, 1.29, 8.71], [-7.85, 4.01, 8.71], [-6.76, 2.73, 10.37], [-9.44, 0.01, 10.37], [-6.37, 0.29, 10.36], [-9.83, 3.01, 10.36], [-7.89, 4.06, 11.98], [-8.31, 1.34, 11.98], [-6.75, 0.23, 12.28], [-9.45, 2.95, 12.28], [-5.61, 1.77, 12.51], [-10.59, 4.49, 12.51], [-6.79, 3.12, 13.99], [-9.41, 0.41, 13.99], [-7.09, 0.1, 14.18], [-9.11, 2.82, 14.18], [-6.41, 2.82, 16.21], [-9.79, 0.1, 16.21], [-6.71, 0.41, 16.41], [-9.49, 3.12, 16.41], [-7.89, 4.49, 17.88], [-8.31, 1.77, 17.88], [-6.75, 2.95, 18.12], [-9.45, 0.23, 18.12], [-5.61, 1.34, 18.42], [-10.59, 4.06, 18.42], [-9.49, 2.74, 20.06], [-6.67, 0.01, 20.14], [-8.99, 0.31, 20.16], [-7.14, 3.04, 20.14], [-10.52, 4.05, 21.72], [-5.5, 1.35, 21.7], [-9.49, 0.21, 21.95], [-6.84, 2.97, 22.23], [-8.34, 1.72, 22.57], [-7.95, 4.48, 22.61], [-9.82, 3.1, 23.78], [-6.98, 0.78, 24.56], [-10.35, 0.05, 24.08], [-6.15, 2.68, 23.86], [-3.7, 2.78, 6.55], [-1.69, 0.07, 6.55], [-3.94, 0.46, 6.76], [-1.45, 3.18, 6.77], [-5.15, 4.52, 8.18], [-0.25, 1.8, 8.18], [-4.05, 2.98, 8.41], [-1.35, 0.26, 8.41], [-2.94, 1.29, 8.71], [-2.45, 4.01, 8.71], [-1.36, 2.73, 10.37], [-4.04, 0.01, 10.37], [-0.97, 0.29, 10.36], [-4.43, 3.01, 10.36], [-2.49, 4.06, 11.98], [-2.91, 1.34, 11.98], [-1.35, 0.23, 12.28], [-4.05, 2.95, 12.28], [-0.21, 1.77, 12.51], [-5.19, 4.49, 12.51], [-1.39, 3.12, 13.99], [-4.01, 0.41, 13.99], [-1.69, 0.1, 14.18], [-3.71, 2.82, 14.18], [-1.01, 2.82, 16.21], [-4.39, 0.1, 16.21], [-1.31, 0.41, 16.41], [-4.09, 3.12, 16.41], [-2.49, 4.49, 17.88], [-2.91, 1.77, 17.88], [-1.35, 2.95, 18.12], [-4.05, 0.23, 18.12], [-0.21, 1.34, 18.42], [-5.19, 4.06, 18.42], [-4.17, 2.74, 20.11], [-1.31, 0.01, 20.02], [-3.67, 0.31, 20.05], [-1.76, 2.91, 20.03], [-5.16, 4.12, 21.8], [-0.25, 1.32, 21.74], [-4.03, 0.22, 21.87], [-1.36, 2.92, 21.85], [-2.85, 1.75, 22.27], [-2.43, 4.48, 22.0], [-3.98, 3.07, 23.72], [-1.12, 0.15, 23.55], [-3.68, 5.35, 24.05], [-1.17, 3.19, 23.98], [-14.5, 2.78, 6.55], [-12.49, 0.07, 6.55], [-14.74, 0.46, 6.76], [-12.25, 3.18, 6.77], [-15.95, 4.52, 8.18], [-11.05, 1.8, 8.18], [-14.85, 2.98, 8.41], [-12.14, 0.26, 8.41], [-13.74, 1.29, 8.71], [-13.25, 4.01, 8.71], [-12.16, 2.73, 10.37], [-14.84, 0.01, 10.37], [-11.77, 0.29, 10.36], [-15.23, 3.01, 10.36], [-13.29, 4.06, 11.98], [-13.71, 1.34, 11.98], [-12.15, 0.23, 12.28], [-14.85, 2.95, 12.28], [-11.01, 1.77, 12.51], [-15.99, 4.49, 12.51], [-12.19, 3.12, 13.99], [-14.81, 0.41, 13.99], [-12.49, 0.1, 14.18], [-14.51, 2.82, 14.18], [-11.81, 2.82, 16.21], [-15.19, 0.1, 16.21], [-12.11, 0.41, 16.41], [-14.89, 3.12, 16.41], [-13.29, 4.49, 17.88], [-13.71, 1.77, 17.88], [-12.15, 2.95, 18.12], [-14.85, 0.23, 18.12], [-11.01, 1.34, 18.42], [-15.99, 4.06, 18.42], [-14.84, 2.72, 20.04], [-12.18, 0.05, 20.02], [-14.5, 0.32, 20.0], [-12.5, 2.97, 19.99], [-16.03, 4.08, 21.59], [-10.98, 1.35, 21.7], [-14.87, 0.16, 21.92], [-12.27, 2.96, 21.96], [-13.81, 1.84, 22.12], [-13.2, 4.59, 21.97], [-14.51, 3.16, 24.47], [-12.59, 0.51, 23.67], [-14.98, 5.4, 23.78], [-12.07, 2.83, 23.76], [-2.83, 3.01, 44.65], [-1.15, 0.17, 43.96], [-2.5, 4.64, 44.47], [-1.9, 1.78, 44.15], [-15.83, 5.19, 44.31], [-12.55, 3.14, 44.17], [-13.22, 0.47, 43.79], [-12.11, 4.73, 43.54], [-13.08, 1.97, 43.01], [-2.0, 1.92, 42.34], [-14.83, 0.2, 43.08], [-14.68, 1.87, 42.37], [-1.24, 0.44, 42.17], [-11.72, 4.62, 41.86], [-11.74, 1.96, 41.85], [-1.06, 3.22, 41.83], [-14.59, 4.5, 41.72], [-15.54, 3.04, 41.43], [-1.97, 4.61, 41.32], [-13.1, 4.63, 40.81], [-12.04, 1.94, 40.17], [-13.05, 3.26, 39.77], [-12.97, 0.55, 39.77], [-15.77, 2.72, 39.69], [-1.85, 4.54, 39.62], [-2.41, 1.83, 39.32], [-1.18, 3.03, 39.06], [-14.37, 3.04, 38.7], [-2.23, 0.32, 38.46], [-13.32, 0.31, 38.1], [-14.56, 4.55, 37.85], [-14.0, 1.81, 37.54], [-11.72, 0.01, 37.46], [-0.8, 3.28, 37.38], [-0.91, 0.54, 37.34], [-16.06, 4.66, 36.96], [-0.95, 1.94, 36.33], [-14.09, 1.95, 35.82], [-3.41, 0.35, 35.78], [-2.54, 1.85, 35.56], [-13.19, 0.57, 35.27], [-15.75, 4.66, 35.24], [-15.76, 1.94, 35.25], [-13.19, 3.29, 35.22], [-2.54, 4.57, 34.92], [-3.41, 3.07, 34.7], [-14.09, 4.67, 34.67], [-0.95, 4.66, 34.16], [-16.06, 1.95, 33.53], [-0.91, 3.26, 33.16], [-0.8, 0.56, 33.11], [-3.62, 2.72, 33.02], [-14.0, 4.54, 32.95], [-14.56, 1.83, 32.64], [-13.33, 3.03, 32.39], [-2.23, 3.04, 32.02], [-14.38, 0.32, 31.79], [-1.18, 0.31, 31.43], [-2.41, 4.55, 31.17], [-1.83, 1.82, 30.88], [-15.77, 0.02, 30.75], [-12.98, 3.28, 30.71], [-13.09, 0.56, 30.67], [-12.06, 4.67, 30.29], [-13.16, 1.95, 29.63], [-1.85, 1.99, 29.16], [-15.54, 0.37, 29.03], [-14.71, 1.89, 28.8], [-1.03, 0.6, 28.54], [-3.59, 4.72, 28.63], [-3.52, 1.99, 28.64], [-1.01, 3.34, 28.54], [-14.67, 4.63, 28.06], [-15.56, 3.1, 27.81], [-1.94, 4.68, 28.01], [-13.03, 4.58, 27.33], [-12.06, 1.95, 26.87], [-13.1, 3.15, 26.46], [-12.38, 0.35, 26.19], [-16.01, 2.74, 26.22], [-2.12, 4.56, 26.23], [-2.68, 1.91, 25.81], [-1.33, 3.05, 25.61], [-3.24, 0.25, 25.55], [-10.93, 3.01, 44.65], [-9.25, 0.17, 43.96], [-10.59, 4.64, 44.47], [-10.0, 1.78, 44.15], [-7.74, 5.19, 44.31], [-4.45, 3.14, 44.17], [-5.12, 0.47, 43.79], [-4.01, 4.73, 43.54], [-4.98, 1.97, 43.01], [-10.1, 1.92, 42.34], [-6.73, 0.2, 43.08], [-6.58, 1.87, 42.37], [-9.34, 0.44, 42.17], [-3.62, 4.62, 41.86], [-3.65, 1.96, 41.85], [-9.16, 3.22, 41.83], [-6.49, 4.5, 41.72], [-7.44, 3.04, 41.43], [-10.07, 4.61, 41.32], [-5.0, 4.63, 40.81], [-3.94, 1.94, 40.17], [-4.95, 3.26, 39.77], [-4.87, 0.55, 39.77], [-7.67, 2.72, 39.69], [-9.95, 4.54, 39.62], [-10.51, 1.83, 39.32], [-9.28, 3.03, 39.06], [-6.28, 3.04, 38.7], [-10.33, 0.32, 38.46], [-5.23, 0.31, 38.1], [-6.46, 4.55, 37.85], [-5.9, 1.81, 37.54], [-3.62, 0.01, 37.46], [-8.9, 3.28, 37.38], [-9.01, 0.54, 37.34], [-7.96, 4.66, 36.96], [-9.05, 1.94, 36.33], [-5.99, 1.95, 35.82], [-11.51, 0.35, 35.78], [-10.64, 1.85, 35.56], [-5.09, 0.57, 35.27], [-7.66, 4.66, 35.24], [-7.66, 1.94, 35.25], [-5.09, 3.29, 35.22], [-10.64, 4.57, 34.92], [-11.51, 3.07, 34.7], [-5.99, 4.67, 34.67], [-9.05, 4.66, 34.16], [-7.96, 1.95, 33.53], [-9.01, 3.26, 33.16], [-8.9, 0.56, 33.11], [-11.72, 2.72, 33.02], [-5.9, 4.54, 32.95], [-6.46, 1.83, 32.64], [-5.23, 3.03, 32.39], [-10.32, 3.04, 32.02], [-6.28, 0.32, 31.79], [-9.28, 0.31, 31.43], [-10.51, 4.55, 31.17], [-9.98, 1.81, 30.91], [-7.66, 0.04, 30.77], [-4.85, 3.28, 30.71], [-4.92, 0.55, 30.73], [-3.9, 4.67, 30.32], [-4.92, 1.92, 29.7], [-10.13, 1.88, 29.21], [-7.45, 0.35, 29.07], [-6.41, 1.77, 28.77], [-9.18, 0.53, 28.71], [-11.75, 4.65, 28.6], [-11.77, 1.88, 28.6], [-9.3, 3.16, 28.48], [-6.61, 4.58, 28.14], [-6.65, 2.92, 27.47], [-10.09, 4.63, 28.19], [-4.98, 4.76, 27.57], [-3.96, 2.06, 26.99], [-5.08, 3.27, 26.73], [-4.69, 0.56, 26.45], [-7.7, 2.39, 26.27], [-9.8, 4.48, 26.47], [-10.43, 1.87, 26.13], [-9.21, 2.85, 26.75], [-10.64, 0.23, 25.66]], "relaxed_positions_A": [[-9.1, 2.78, 6.55], [-7.09, 0.07, 6.55], [-9.34, 0.46, 6.76], [-6.85, 3.18, 6.77], [-10.55, 4.52, 8.18], [-5.65, 1.8, 8.18], [-9.45, 2.98, 8.41], [-6.75, 0.26, 8.41], [-8.34, 1.29, 8.71], [-7.85, 4.01, 8.71], [-6.76, 2.73, 10.37], [-9.44, 0.01, 10.37], [-6.37, 0.29, 10.36], [-9.83, 3.01, 10.36], [-7.89, 4.06, 11.98], [-8.31, 1.34, 11.98], [-6.75, 0.23, 12.28], [-9.45, 2.95, 12.28], [-5.61, 1.77, 12.51], [-10.59, 4.49, 12.51], [-6.79, 3.12, 13.99], [-9.41, 0.41, 13.99], [-7.09, 0.1, 14.18], [-9.11, 2.82, 14.18], [-6.41, 2.82, 16.21], [-9.79, 0.1, 16.21], [-6.71, 0.41, 16.41], [-9.49, 3.12, 16.41], [-7.89, 4.49, 17.88], [-8.31, 1.77, 17.88], [-6.75, 2.95, 18.12], [-9.45, 0.23, 18.12], [-5.61, 1.34, 18.42], [-10.59, 4.06, 18.42], [-9.49, 2.73, 20.07], [-6.67, -0.0, 20.14], [-8.99, 0.31, 20.16], [-7.14, 3.03, 20.13], [-10.52, 4.05, 21.71], [-5.51, 1.35, 21.68], [-9.5, 0.2, 21.95], [-6.83, 2.96, 22.22], [-8.35, 1.74, 22.57], [-7.96, 4.49, 22.61], [-9.81, 3.11, 23.79], [-7.04, 0.79, 24.53], [-10.34, 0.06, 24.07], [-6.15, 2.66, 23.84], [-3.7, 2.78, 6.55], [-1.69, 0.07, 6.55], [-3.94, 0.46, 6.76], [-1.45, 3.18, 6.77], [-5.15, 4.52, 8.18], [-0.25, 1.8, 8.18], [-4.05, 2.98, 8.41], [-1.35, 0.26, 8.41], [-2.94, 1.29, 8.71], [-2.45, 4.01, 8.71], [-1.36, 2.73, 10.37], [-4.04, 0.01, 10.37], [-0.97, 0.29, 10.36], [-4.43, 3.01, 10.36], [-2.49, 4.06, 11.98], [-2.91, 1.34, 11.98], [-1.35, 0.23, 12.28], [-4.05, 2.95, 12.28], [-0.21, 1.77, 12.51], [-5.19, 4.49, 12.51], [-1.39, 3.12, 13.99], [-4.01, 0.41, 13.99], [-1.69, 0.1, 14.18], [-3.71, 2.82, 14.18], [-1.01, 2.82, 16.21], [-4.39, 0.1, 16.21], [-1.31, 0.41, 16.41], [-4.09, 3.12, 16.41], [-2.49, 4.49, 17.88], [-2.91, 1.77, 17.88], [-1.35, 2.95, 18.12], [-4.05, 0.23, 18.12], [-0.21, 1.34, 18.42], [-5.19, 4.06, 18.42], [-4.17, 2.73, 20.12], [-1.31, 0.0, 20.03], [-3.67, 0.31, 20.05], [-1.76, 2.91, 20.03], [-5.16, 4.11, 21.81], [-0.25, 1.32, 21.74], [-4.03, 0.21, 21.88], [-1.37, 2.91, 21.87], [-2.88, 1.78, 22.25], [-2.41, 4.5, 21.99], [-3.99, 3.07, 23.75], [-1.11, 0.15, 23.57], [-3.66, 5.36, 24.03], [-1.18, 3.18, 23.97], [-14.5, 2.78, 6.55], [-12.49, 0.07, 6.55], [-14.74, 0.46, 6.76], [-12.25, 3.18, 6.77], [-15.95, 4.52, 8.18], [-11.05, 1.8, 8.18], [-14.85, 2.98, 8.41], [-12.14, 0.26, 8.41], [-13.74, 1.29, 8.71], [-13.25, 4.01, 8.71], [-12.16, 2.73, 10.37], [-14.84, 0.01, 10.37], [-11.77, 0.29, 10.36], [-15.23, 3.01, 10.36], [-13.29, 4.06, 11.98], [-13.71, 1.34, 11.98], [-12.15, 0.23, 12.28], [-14.85, 2.95, 12.28], [-11.01, 1.77, 12.51], [-15.99, 4.49, 12.51], [-12.19, 3.12, 13.99], [-14.81, 0.41, 13.99], [-12.49, 0.1, 14.18], [-14.51, 2.82, 14.18], [-11.81, 2.82, 16.21], [-15.19, 0.1, 16.21], [-12.11, 0.41, 16.41], [-14.89, 3.12, 16.41], [-13.29, 4.49, 17.88], [-13.71, 1.77, 17.88], [-12.15, 2.95, 18.12], [-14.85, 0.23, 18.12], [-11.01, 1.34, 18.42], [-15.99, 4.06, 18.42], [-14.85, 2.7, 20.06], [-12.17, 0.04, 20.03], [-14.5, 0.32, 19.99], [-12.5, 2.97, 19.99], [-16.03, 4.08, 21.59], [-10.98, 1.36, 21.68], [-14.87, 0.14, 21.92], [-12.27, 2.95, 21.96], [-13.81, 1.84, 22.12], [-13.2, 4.6, 21.96], [-14.5, 3.16, 24.49], [-12.59, 0.51, 23.67], [-14.97, 5.4, 23.78], [-12.06, 2.84, 23.76], [-2.83, 3.01, 44.66], [-1.14, 0.17, 43.97], [-2.49, 4.64, 44.48], [-1.9, 1.77, 44.16], [-15.83, 5.19, 44.32], [-12.55, 3.14, 44.18], [-13.22, 0.47, 43.81], [-12.1, 4.72, 43.55], [-13.07, 1.96, 43.02], [-1.99, 1.91, 42.35], [-14.82, 0.19, 43.09], [-14.68, 1.86, 42.38], [-1.24, 0.43, 42.18], [-11.72, 4.61, 41.87], [-11.74, 1.95, 41.87], [-1.06, 3.22, 41.84], [-14.58, 4.5, 41.73], [-15.54, 3.03, 41.44], [-1.96, 4.61, 41.33], [-13.1, 4.62, 40.82], [-12.04, 1.93, 40.18], [-13.04, 3.26, 39.78], [-12.96, 0.54, 39.78], [-15.77, 2.72, 39.7], [-1.85, 4.53, 39.63], [-2.41, 1.82, 39.33], [-1.18, 3.03, 39.07], [-14.37, 3.03, 38.71], [-2.23, 0.31, 38.47], [-13.32, 0.31, 38.11], [-14.55, 4.54, 37.86], [-14.0, 1.81, 37.55], [-11.72, 0.0, 37.47], [-0.8, 3.27, 37.39], [-0.9, 0.54, 37.35], [-16.06, 4.66, 36.97], [-0.95, 1.93, 36.34], [-14.08, 1.94, 35.83], [-3.41, 0.35, 35.79], [-2.53, 1.84, 35.57], [-13.19, 0.56, 35.28], [-15.75, 4.66, 35.26], [-15.75, 1.94, 35.26], [-13.19, 3.28, 35.23], [-2.53, 4.56, 34.93], [-3.41, 3.07, 34.71], [-14.08, 4.66, 34.68], [-0.94, 4.65, 34.17], [-16.06, 1.94, 33.54], [-0.91, 3.25, 33.17], [-0.79, 0.55, 33.12], [-3.62, 2.72, 33.03], [-14.0, 4.53, 32.96], [-14.56, 1.82, 32.65], [-13.33, 3.03, 32.4], [-2.22, 3.03, 32.03], [-14.37, 0.31, 31.8], [-1.17, 0.31, 31.44], [-2.4, 4.54, 31.18], [-1.82, 1.82, 30.88], [-15.77, 0.03, 30.76], [-12.97, 3.27, 30.72], [-13.08, 0.55, 30.67], [-12.06, 4.66, 30.3], [-13.15, 1.95, 29.64], [-1.85, 1.98, 29.16], [-15.53, 0.36, 29.04], [-14.71, 1.89, 28.8], [-1.02, 0.59, 28.54], [-3.58, 4.71, 28.64], [-3.51, 1.98, 28.65], [-1.01, 3.34, 28.53], [-14.67, 4.63, 28.07], [-15.54, 3.09, 27.82], [-1.93, 4.68, 28.01], [-13.03, 4.58, 27.34], [-12.05, 1.95, 26.87], [-13.09, 3.16, 26.46], [-12.38, 0.35, 26.19], [-16.0, 2.75, 26.21], [-2.12, 4.55, 26.22], [-2.67, 1.9, 25.8], [-1.33, 3.05, 25.61], [-3.24, 0.25, 25.55], [-10.93, 3.01, 44.66], [-9.24, 0.17, 43.97], [-10.59, 4.64, 44.48], [-10.0, 1.77, 44.16], [-7.73, 5.19, 44.32], [-4.45, 3.14, 44.18], [-5.12, 0.47, 43.81], [-4.0, 4.72, 43.55], [-4.97, 1.96, 43.02], [-10.09, 1.91, 42.35], [-6.72, 0.19, 43.09], [-6.58, 1.86, 42.38], [-9.34, 0.43, 42.18], [-3.62, 4.61, 41.87], [-3.64, 1.95, 41.87], [-9.16, 3.22, 41.84], [-6.48, 4.5, 41.73], [-7.44, 3.03, 41.44], [-10.06, 4.61, 41.33], [-5.0, 4.62, 40.82], [-3.94, 1.93, 40.18], [-4.95, 3.26, 39.78], [-4.86, 0.54, 39.78], [-7.67, 2.72, 39.7], [-9.95, 4.53, 39.63], [-10.51, 1.82, 39.33], [-9.28, 3.03, 39.07], [-6.27, 3.03, 38.71], [-10.32, 0.31, 38.47], [-5.22, 0.31, 38.11], [-6.45, 4.54, 37.86], [-5.9, 1.81, 37.55], [-3.62, 0.0, 37.47], [-8.89, 3.27, 37.39], [-9.0, 0.54, 37.35], [-7.96, 4.66, 36.97], [-9.04, 1.93, 36.34], [-5.99, 1.94, 35.83], [-11.51, 0.35, 35.79], [-10.63, 1.84, 35.57], [-5.09, 0.56, 35.28], [-7.65, 4.66, 35.26], [-7.65, 1.94, 35.26], [-5.09, 3.28, 35.23], [-10.63, 4.56, 34.93], [-11.51, 3.07, 34.71], [-5.98, 4.66, 34.68], [-9.04, 4.65, 34.17], [-7.96, 1.94, 33.54], [-9.0, 3.25, 33.17], [-8.89, 0.55, 33.12], [-11.72, 2.72, 33.03], [-5.9, 4.53, 32.96], [-6.46, 1.82, 32.65], [-5.23, 3.03, 32.4], [-10.32, 3.03, 32.03], [-6.28, 0.31, 31.8], [-9.27, 0.31, 31.44], [-10.5, 4.54, 31.18], [-9.98, 1.8, 30.91], [-7.65, 0.05, 30.77], [-4.85, 3.28, 30.72], [-4.92, 0.54, 30.73], [-3.9, 4.66, 30.33], [-4.92, 1.91, 29.7], [-10.12, 1.88, 29.22], [-7.44, 0.34, 29.07], [-6.4, 1.76, 28.76], [-9.16, 0.53, 28.7], [-11.75, 4.64, 28.6], [-11.76, 1.88, 28.6], [-9.31, 3.15, 28.48], [-6.6, 4.57, 28.14], [-6.65, 2.91, 27.47], [-10.08, 4.64, 28.19], [-4.97, 4.75, 27.58], [-3.96, 2.05, 27.0], [-5.07, 3.26, 26.72], [-4.68, 0.55, 26.45], [-7.7, 2.39, 26.26], [-9.79, 4.48, 26.46], [-10.43, 1.87, 26.12], [-9.21, 2.86, 26.75], [-10.64, 0.24, 25.66]], "largest_force_eV_per_A": 0.036}, "notes_on_the_results": {"warnings": ["Alone, the slab of Si₃N₄ has states deep in its gap, as a face that isn't fully reconstructed does. Its bare levels, the dipole and the work may therefore be far from a real surface's, and so may the line-up where the crystals hardly bond."]}, "run_times": ["structure search with the learned potential PET-MAD and D3 (312 atoms): 1,678 s on 16 vCPUs (AMD EPYC).", "r²SCAN+rVV10 potentials and edges of a bulk crystal in our DFT code, 2 runs (24 to 28 atoms): 8 to 9 s each on 16 vCPUs (AMD EPYC).", "HSE06 band edges of a bulk crystal in our DFT code (24 atoms): 19 s on 60 vCPUs (AMD EPYC).", "HSE06 band edges of a bulk crystal in our DFT code (28 atoms): 12 s on 16 vCPUs (AMD EPYC).", "r²SCAN+rVV10 relaxation of a slab in our DFT code, 3 runs (144 to 312 atoms): 175 to 1,520 s each on 16 vCPUs (Intel Xeon).", "r²SCAN+rVV10 single point of a slab in our DFT code, 3 runs (144 to 312 atoms): 47 to 460 s each on 16 vCPUs (AMD EPYC, Intel Xeon)."]}